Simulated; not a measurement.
{"formula": "Ba3Ca2Ge2N6", "space_group": "C2/c", "property": "effective masses", "method": {"name": "r²SCAN without spin–orbit coupling or phonons, as the bare bands' conductivity masses, averaged over each edge's carriers at 300 K", "program": "The DFT code and BoltzTraP2 26.3.1", "known_error": "In our tests against HSE06 with spin–orbit coupling, r²SCAN's mean masses were 8% off for the electrons of 12 semiconductors and 13% off for the holes of nine, which were mostly too light."}, "notes": ["A carrier's mass is the harmonic mean over directions.", "The distance to the next band is the least at one k-point, among the states within 0.1 eV of the edge.", "Coordinates of k are in the reciprocal axes of the conventional cell.", "The remaining notes are on the crystal's structure and ground state.", "The gap in r²SCAN is typically 20 to 30% too narrow, by our tests."], "values": {"electron_mass_mₑ": 0.4, "electron_masses_by_direction_mₑ": {"at 5° from the normal to the ab plane": 0.36, "at 5° from a": 0.42, "along b": 0.44}, "electron_density_of_states_mass_mₑ": 0.39, "effective_density_of_conduction_states_at_300_K_per_cm3": 6.1e+18, "conduction_bottom_at": "Γ", "distance_to_the_next_conduction_band_eV": 0.69, "hole_mass_mₑ": 2.1, "hole_masses_by_direction_mₑ": {"at 20° from [10−1]": 1.4, "at 4° from [101]": 1.8, "along b": 8.0}, "hole_density_of_states_mass_mₑ": 2.4, "effective_density_of_valence_states_at_300_K_per_cm3": 9.1e+19, "valence_top_at": "zone-boundary point k = (1, 0, 0)", "distance_to_the_next_valence_band_eV": 0.07}, "structure": {"cell": {"a": 10.241, "b": 6.894, "c": 13.647, "beta": 101.2}, "sites": [["Ba", "4e", 0, 0.1021, 0.25], ["Ba", "8f", 0.0571, 0.2373, 0.992], ["Ca", "8f", 0.152, 0.4325, 0.7187], ["Ge", "8f", 0.2194, 0.3584, 0.4181], ["N", "8f", 0.0547, 0.4653, 0.3682], ["N", "8f", 0.164, 0.0957, 0.6673], ["N", "8f", 0.2088, 0.081, 0.4432]], "relaxed_in": "r²SCAN", "starting_structure": "a guess, made by putting other elements into another crystal's structure, and relaxing or resizing it with learned potentials"}, "ground_state": {"method": "r²SCAN", "program": "dft", "energy_above_hull_meV_per_atom": 0, "magnetic_order": "none"}, "run_times": {"this_property": ["r²SCAN single point with band energies, 6 runs (26 atoms, 24 k-points): from 15 s (bands at 39 k-points) to 94 s (bands at 320 k-points) on 16 vCPUs, summing to 4.7 min.", "BoltzTraP2, band interpolation and Boltzmann transport (26 atoms, 7 bands, 570 irreducible k-points): 22 s on 4 vCPUs (AMD EPYC).", "Together these used 77 vCPU-minutes."]}}